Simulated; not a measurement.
{"formula": "NaScB14", "space_group": "Imma", "property": "orbital make-up of the electronic states", "method": {"name": "r²SCAN, with Löwdin's projections of the states", "program": "our DFT code", "known_error": "In our tests on 61 crystals, our DFT code and VASP agreed within 0.05 eV on a centre and 1 point on a share nine times in ten, but another choice of orbitals often changes a share by 10 to 60% of itself, and typically moves a centre by 0.1 eV, or by 0.3 for an early metal's d and 0.7 for a metal's p."}, "notes": ["Our DFT code projects the states on free atoms' orbitals, made orthogonal by Löwdin's method, and our own script averages over energy, so counts and shares are approximate.", "A shell's centre is the mean energy of the middle 80% of its filled states, over all its element's atoms, and its marks are the means around their 10% and 90% points. Its count includes its share of the bonds, so a formally empty shell has one too.", "Energies are from the valence-band top, and states are counted down to −17 eV. A shell may have gaps between its marks, so its centre is a mean and needn't be a level. Weight in a distant band can pull a mark far out, and the centre too.", "The shares of the highest filled and the lowest empty state are means over any states that are degenerate with them. Those within 0.3 eV can differ, since a flatter band nearby can outweigh that state.", "The rest of the states lies in shells that aren't named, such as most elements' outer s, or in no orbital, as between the atoms. Most metals' empty p shells aren't projected on, so their neighbours' counts and shares take in part of that weight.", "The d shell of Sc is wide enough to take in part of the neighbours' states, so its weight in the filled states can be too high.", "The remaining notes are on the crystal's structure and ground state.", "In an intermetallic compound, boride, carbide or silicide of a transition metal, the gap in r²SCAN can be too wide as well as too narrow."], "structure": {"cell": {"a": 6, "b": 10.678, "c": 8.191}, "sites": [["Na", "4e", 0, 0.25, 0.6518], ["Sc", "4c", 0.25, 0.25, 0.25], ["B", "8h", 0, 0.0803, 0.1709], ["B", "8h", 0, 0.1343, 0.3851], ["B", "8h", 0, 0.1655, 0.9739], ["B", "16j", 0.1566, 0.0616, 0.8361], ["B", "16j", 0.2448, 0.0762, 0.0436]], "relaxed_in": "r²SCAN", "starting_structure": "a guess, made by putting other elements into another crystal's structure, and relaxing or resizing it with learned potentials"}, "values": {"filled_shells": {"Sc 3d": {"electrons_per_atom": 1.9, "centre_eV": -3.81, "lower_mark_eV": -8.6, "upper_mark_eV": -1.2}, "B 2p": {"electrons_per_atom": 2.4, "centre_eV": -4.86, "lower_mark_eV": -10.9, "upper_mark_eV": -1.5}}, "shares_within_0.3_eV_of_the_valence_band_top_percent": {"B 2p": 92, "Sc 3d": 3, "the rest": 5}, "shares_within_0.3_eV_of_the_conduction_band_bottom_percent": {"B 2p": 48, "Sc 3d": 45, "the rest": 6}, "shares_of_the_highest_filled_state_percent": {"B 2p": 96, "the rest": 4}, "shares_of_the_lowest_empty_state_percent": {"B 2p": 50, "Sc 3d": 44, "the rest": 6}}, "ground_state": {"method": "r²SCAN", "program": "our DFT code", "energy_above_hull_meV_per_atom": 0, "magnetic_order": "none"}, "run_times": {"this_property": ["Our DFT code, r²SCAN single point with density of states (32 atoms, 6×6×6 k-mesh, 12×12×12 k-mesh for the density of states): 76 s on 16 vCPUs (Intel Xeon)."]}}